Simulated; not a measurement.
{"series": "Wet etching by F⁻, with 3 further water molecules: Si(NH₂)₃ bound to SiH₃ through a bridge", "what_changes": "the bridge", "about": "These values are gathered from the members' own records, and the series may have further members that aren't given here. A pair of members is compared in the methods that have both. The methods disagree on it if two put it in opposite orders, each by more than any stated margin, and it's otherwise too close to tell if one is within that margin. Signs are counted likewise. A percentage is null where the mean size is within the margin. Agreement between methods doesn't show that they're right.", "quantities": [{"quantity": "the free-energy barrier at 25 °C, in kJ/mol, as the largest rise from the separate reactants, their complex or an intermediate", "methods_and_checks": ["Each cluster is a free molecule, whose name gives the bond that breaks after a dash, or as atoms 1 and 2 of its SMILES, and one step's rate isn't a film's etch rate. The functionals' values are def2-TZVPD single points by PySCF 2.15.1, in SMD water unless another continuum is named, on B3LYP-D4's structures, which a learned potential proposed, and with B3LYP-D4's vibrations. Any CCSD(T) is Psi4 1.11's DLPNO, with MP2's correction to the basis limit and ωB97M-V's solvation. The separate reactants are the cluster alone, and the etchant with its waters, each at 1 mol/L but for water, which is pure. Every method's barrier is along the path whose top is the lowest found by ωB97M-V, though it may start from a minimum beside that path, and every method's highest free energy is on that same path, which needn't be the lowest by the other methods. These calculations missed their check against measurements. ωB97M-V's barriers are 13 kJ/mol (17%) off on average for molecules in water, and order 49 of 53 clearly different pairs rightly, but its differences are about as far off as the measured ones are large. Against films' etch rates it's 27 kJ/mol (30%) off for Si, Ge and their compounds, and 44 (54%) too low for metals' oxides. It orders only 24 of 35 clear pairs of films rightly, and wrongly makes nitride faster than silica in dilute HF, and Ge slower than Si in H₂O₂."], "members": [{"member": "Si(NH₂)₃–OSiH₃", "note": "Associative.", "ωB97M-V": 69.3, "PBE0-D3(BJ)": 69.2, "r²SCAN-D4": 60.5, "LC-ωPBE-D3(BJ)": 77.6, "CCSD(T)": 73.6, "ωB97M-V in C-PCM": 71.4}, {"member": "Si(NH₂)₃–NHSiH₃", "note": "Associative.", "ωB97M-V": 85.3, "PBE0-D3(BJ)": 85.6, "r²SCAN-D4": 77.5, "LC-ωPBE-D3(BJ)": 93.7, "CCSD(T)": 92.0, "ωB97M-V in C-PCM": 94.1}, {"member": "Si(NH₂)₃–N(SiH₃)₂", "note": "Associative.", "ωB97M-V": 85.8, "PBE0-D3(BJ)": 83.8, "r²SCAN-D4": 73.4, "LC-ωPBE-D3(BJ)": 98.9, "CCSD(T)": 88.2, "ωB97M-V in C-PCM": 86.9}, {"member": "Si(NH₂)₃–CH₂SiH₃", "note": "Associative.", "ωB97M-V": 144.9, "PBE0-D3(BJ)": 146.7, "r²SCAN-D4": 136.8, "LC-ωPBE-D3(BJ)": 162.6, "CCSD(T)": 148.9, "ωB97M-V in C-PCM": 147.6}], "agreement": {"margin": 4.0, "all methods": {"on_each_member's_sign": {"agree": 4, "disagree": 0}, "on_each_pair's_order": {"agree": 5, "disagree": 1}}, "PBE0-D3(BJ) against ωB97M-V": {"on_each_member's_sign": {"agree": 4, "disagree": 0}, "on_each_pair's_order": {"agree": 5, "disagree": 0, "too_close_to_tell": 1}, "mean_difference": 0.0, "mean_absolute_difference_as_percent_of_the_mean_size": 1.1, "mean_absolute_difference_in_changes_between_members_as_percent_of_their_mean_size": 5.2}, "r²SCAN-D4 against ωB97M-V": {"on_each_member's_sign": {"agree": 4, "disagree": 0}, "on_each_pair's_order": {"agree": 5, "disagree": 0, "too_close_to_tell": 1}, "mean_difference": -9.27, "mean_absolute_difference_as_percent_of_the_mean_size": 9.6, "mean_absolute_difference_in_changes_between_members_as_percent_of_their_mean_size": 6.4}, "LC-ωPBE-D3(BJ) against ωB97M-V": {"on_each_member's_sign": {"agree": 4, "disagree": 0}, "on_each_pair's_order": {"agree": 5, "disagree": 0, "too_close_to_tell": 1}, "mean_difference": 11.9, "mean_absolute_difference_as_percent_of_the_mean_size": 12.3, "mean_absolute_difference_in_changes_between_members_as_percent_of_their_mean_size": 14.5}, "CCSD(T) against ωB97M-V": {"on_each_member's_sign": {"agree": 4, "disagree": 0}, "on_each_pair's_order": {"agree": 5, "disagree": 0, "too_close_to_tell": 1}, "mean_difference": 4.35, "mean_absolute_difference_as_percent_of_the_mean_size": 4.5, "mean_absolute_difference_in_changes_between_members_as_percent_of_their_mean_size": 5.8}, "ωB97M-V in C-PCM against ωB97M-V": {"on_each_member's_sign": {"agree": 4, "disagree": 0}, "on_each_pair's_order": {"agree": 5, "disagree": 0, "too_close_to_tell": 1}, "mean_difference": 3.68, "mean_absolute_difference_as_percent_of_the_mean_size": 3.8, "mean_absolute_difference_in_changes_between_members_as_percent_of_their_mean_size": 10.4}}}, {"quantity": "the path's highest free energy above the separate reactants at 25 °C, in kJ/mol", "methods_and_checks": ["Each cluster is a free molecule, whose name gives the bond that breaks after a dash, or as atoms 1 and 2 of its SMILES, and one step's rate isn't a film's etch rate. The functionals' values are def2-TZVPD single points by PySCF 2.15.1, in SMD water unless another continuum is named, on B3LYP-D4's structures, which a learned potential proposed, and with B3LYP-D4's vibrations. Any CCSD(T) is Psi4 1.11's DLPNO, with MP2's correction to the basis limit and ωB97M-V's solvation. The separate reactants are the cluster alone, and the etchant with its waters, each at 1 mol/L but for water, which is pure. Every method's barrier is along the path whose top is the lowest found by ωB97M-V, though it may start from a minimum beside that path, and every method's highest free energy is on that same path, which needn't be the lowest by the other methods. These calculations missed their check against measurements. ωB97M-V's barriers are 13 kJ/mol (17%) off on average for molecules in water, and order 49 of 53 clearly different pairs rightly, but its differences are about as far off as the measured ones are large. Against films' etch rates it's 27 kJ/mol (30%) off for Si, Ge and their compounds, and 44 (54%) too low for metals' oxides. It orders only 24 of 35 clear pairs of films rightly, and wrongly makes nitride faster than silica in dilute HF, and Ge slower than Si in H₂O₂."], "members": [{"member": "Si(NH₂)₃–OSiH₃", "ωB97M-V": 69.3, "PBE0-D3(BJ)": 69.2, "r²SCAN-D4": 60.5, "LC-ωPBE-D3(BJ)": 77.6, "CCSD(T)": 73.6, "ωB97M-V in C-PCM": 71.4}, {"member": "Si(NH₂)₃–NHSiH₃", "ωB97M-V": 85.3, "PBE0-D3(BJ)": 85.6, "r²SCAN-D4": 77.5, "LC-ωPBE-D3(BJ)": 93.7, "CCSD(T)": 92.0, "ωB97M-V in C-PCM": 94.1}, {"member": "Si(NH₂)₃–N(SiH₃)₂", "ωB97M-V": 85.8, "PBE0-D3(BJ)": 83.8, "r²SCAN-D4": 73.4, "LC-ωPBE-D3(BJ)": 98.9, "CCSD(T)": 88.2, "ωB97M-V in C-PCM": 86.9}, {"member": "Si(NH₂)₃–CH₂SiH₃", "ωB97M-V": 144.9, "PBE0-D3(BJ)": 146.7, "r²SCAN-D4": 136.8, "LC-ωPBE-D3(BJ)": 162.6, "CCSD(T)": 148.9, "ωB97M-V in C-PCM": 147.6}], "agreement": {"margin": 4.0, "all methods": {"on_each_member's_sign": {"agree": 4, "disagree": 0}, "on_each_pair's_order": {"agree": 5, "disagree": 1}}, "PBE0-D3(BJ) against ωB97M-V": {"on_each_member's_sign": {"agree": 4, "disagree": 0}, "on_each_pair's_order": {"agree": 5, "disagree": 0, "too_close_to_tell": 1}, "mean_difference": 0.0, "mean_absolute_difference_as_percent_of_the_mean_size": 1.1, "mean_absolute_difference_in_changes_between_members_as_percent_of_their_mean_size": 5.2}, "r²SCAN-D4 against ωB97M-V": {"on_each_member's_sign": {"agree": 4, "disagree": 0}, "on_each_pair's_order": {"agree": 5, "disagree": 0, "too_close_to_tell": 1}, "mean_difference": -9.27, "mean_absolute_difference_as_percent_of_the_mean_size": 9.6, "mean_absolute_difference_in_changes_between_members_as_percent_of_their_mean_size": 6.4}, "LC-ωPBE-D3(BJ) against ωB97M-V": {"on_each_member's_sign": {"agree": 4, "disagree": 0}, "on_each_pair's_order": {"agree": 5, "disagree": 0, "too_close_to_tell": 1}, "mean_difference": 11.9, "mean_absolute_difference_as_percent_of_the_mean_size": 12.3, "mean_absolute_difference_in_changes_between_members_as_percent_of_their_mean_size": 14.5}, "CCSD(T) against ωB97M-V": {"on_each_member's_sign": {"agree": 4, "disagree": 0}, "on_each_pair's_order": {"agree": 5, "disagree": 0, "too_close_to_tell": 1}, "mean_difference": 4.35, "mean_absolute_difference_as_percent_of_the_mean_size": 4.5, "mean_absolute_difference_in_changes_between_members_as_percent_of_their_mean_size": 5.8}, "ωB97M-V in C-PCM against ωB97M-V": {"on_each_member's_sign": {"agree": 4, "disagree": 0}, "on_each_pair's_order": {"agree": 5, "disagree": 0, "too_close_to_tell": 1}, "mean_difference": 3.68, "mean_absolute_difference_as_percent_of_the_mean_size": 3.8, "mean_absolute_difference_in_changes_between_members_as_percent_of_their_mean_size": 10.4}}}]}